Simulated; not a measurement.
{"series": "Selective deposition: each precursor on a layer of aniline on bare Cu(111)", "what_changes": "the precursor", "about": "These values are gathered from the members' own records, and the series may have further members that aren't given here. A pair of members is compared in the methods that have both. The methods disagree on it if two put it in opposite orders, each by more than any stated margin, and it's otherwise too close to tell if one is within that margin. Signs are counted likewise. A percentage is null where the mean size is within the margin. Agreement between methods doesn't show that they're right.", "quantities": [{"quantity": "the whole precursor's adsorption energy on the full layer, in eV", "methods_and_checks": ["Plane-wave PAW DFT on slabs in the DFT code. Learned potentials proposed the structures, r²SCAN+rVV10 converged them, and any other method is a single point on those. Energies have no zero-point terms. Each member has the fastest of its searched reactions, by transition-state theory at 250 °C and 10 Pa, so the sort can change along the series. A product can fall back until its by-product leaves, or until a further step uses it up, which is assumed to take a second. An H atom that splits off an arriving molecule on a metal is assumed not to return. The layer is one packing in a small periodic cell, on an ideal slab, and a missing molecule repeats in every cell. A real layer has a range of gaps, and boundaries and dirt, and can spread aside to make room. A co-reactant can also change it, as by hydrolysing a silane's remaining ligands. So these numbers don't say whether a real film grows. No barrier in a layer has been checked against a measurement. Forty cases on layers were searched again, from another seed and with twice the effort. In r²SCAN+rVV10, 76 bound states moved by 0.06 eV on average (5% of the binding), and three were lower by 0.2 to 0.9 eV. 126 reactions' tops moved by 0.15 eV (13% of their mean distance from the gas's level): 12 were lower by 0.2 to 1.3 eV, and 14 higher by 0.2 to 1.0. So the fastest rate at 250 °C moved over a hundredfold on 17 of 75 faces. Both searches share their potentials and their rules for sites, and can miss the same path. These are calculated steps on ideal slabs, and no forecast of whether or where a film grows, even where the methods agree. A rule that we built on such steps called 22 of 50 published cases of selective deposition rightly (44%), where always saying “no selectivity” gets 25."], "members": [{"member": "AlEt₃ [triethylaluminium]", "r²SCAN+rVV10": -0.54, "rev-vdW-DF2": -0.49, "optB88-vdW": -0.71}, {"member": "AlMe₂(OiPr) [isopropoxodimethylaluminium]", "r²SCAN+rVV10": -0.49, "rev-vdW-DF2": -0.43, "optB88-vdW": -0.65}, {"member": "AlMe₃ [trimethylaluminium]", "r²SCAN+rVV10": -0.36, "rev-vdW-DF2": -0.33, "optB88-vdW": -0.47}, {"member": "Hf(NEtMe)₄ [tetrakis(ethylmethylamido)hafnium]", "r²SCAN+rVV10": -0.7, "rev-vdW-DF2": -0.61, "optB88-vdW": -0.92}, {"member": "Hf(NMe₂)₄ [tetrakis(dimethylamido)hafnium]", "r²SCAN+rVV10": -0.57, "rev-vdW-DF2": -0.51, "optB88-vdW": -0.77}, {"member": "HfCl₄ [hafnium tetrachloride]", "r²SCAN+rVV10": -0.32, "rev-vdW-DF2": -0.3, "optB88-vdW": -0.45}, {"member": "HfI₄ [hafnium tetraiodide]", "r²SCAN+rVV10": -0.41, "rev-vdW-DF2": -0.4, "optB88-vdW": -0.58}, {"member": "MoCl₅ [molybdenum pentachloride]", "note": "It's held by a transfer of charge, with no bond, and so this depends on its coverage.", "r²SCAN+rVV10": -1.01, "rev-vdW-DF2": -0.83, "optB88-vdW": -1.01}, {"member": "MoO₂Cl₂ [dichlorodioxomolybdenum]", "r²SCAN+rVV10": -0.36, "rev-vdW-DF2": -0.33, "optB88-vdW": -0.46}, {"member": "Ru(EtCp)(NC₄H₄) [(ethylcyclopentadienyl)(pyrrolyl)ruthenium]", "r²SCAN+rVV10": -0.52, "rev-vdW-DF2": -0.46, "optB88-vdW": -0.67}, {"member": "Ru(dmbd)(CO)₃ [tricarbonyl(2,3-dimethylbutadiene)ruthenium]", "r²SCAN+rVV10": -0.48, "rev-vdW-DF2": -0.42, "optB88-vdW": -0.63}, {"member": "RuO₄ [ruthenium tetroxide]", "r²SCAN+rVV10": -0.63, "rev-vdW-DF2": -0.55, "optB88-vdW": -0.66}, {"member": "SiH₂I₂ [diiodosilane]", "r²SCAN+rVV10": -0.3, "rev-vdW-DF2": -0.3, "optB88-vdW": -0.44}, {"member": "TiI₄ [titanium tetraiodide]", "r²SCAN+rVV10": -0.47, "rev-vdW-DF2": -0.45, "optB88-vdW": -0.63}, {"member": "Zr(NMe₂)₄ [tetrakis(dimethylamido)zirconium]", "r²SCAN+rVV10": -0.58, "rev-vdW-DF2": -0.52, "optB88-vdW": -0.78}]}, {"quantity": "the energy of the fastest reaction's top on the full layer, from the reactants, in eV"}, {"quantity": "the whole precursor's adsorption energy on the layer with one molecule missing, in eV", "methods_and_checks": ["Plane-wave PAW DFT on slabs in the DFT code. Learned potentials proposed the structures, r²SCAN+rVV10 converged them, and any other method is a single point on those. Energies have no zero-point terms. Each member has the fastest of its searched reactions, by transition-state theory at 250 °C and 10 Pa, so the sort can change along the series. A product can fall back until its by-product leaves, or until a further step uses it up, which is assumed to take a second. An H atom that splits off an arriving molecule on a metal is assumed not to return. The layer is one packing in a small periodic cell, on an ideal slab, and a missing molecule repeats in every cell. A real layer has a range of gaps, and boundaries and dirt, and can spread aside to make room. A co-reactant can also change it, as by hydrolysing a silane's remaining ligands. So these numbers don't say whether a real film grows. No barrier in a layer has been checked against a measurement. Forty cases on layers were searched again, from another seed and with twice the effort. In r²SCAN+rVV10, 76 bound states moved by 0.06 eV on average (5% of the binding), and three were lower by 0.2 to 0.9 eV. 126 reactions' tops moved by 0.15 eV (13% of their mean distance from the gas's level): 12 were lower by 0.2 to 1.3 eV, and 14 higher by 0.2 to 1.0. So the fastest rate at 250 °C moved over a hundredfold on 17 of 75 faces. Both searches share their potentials and their rules for sites, and can miss the same path. These are calculated steps on ideal slabs, and no forecast of whether or where a film grows, even where the methods agree. A rule that we built on such steps called 22 of 50 published cases of selective deposition rightly (44%), where always saying “no selectivity” gets 25."], "members": [{"member": "AlEt₃ [triethylaluminium]", "r²SCAN+rVV10": -0.72, "rev-vdW-DF2": -0.63, "optB88-vdW": -0.89}, {"member": "AlMe₂(OiPr) [isopropoxodimethylaluminium]", "r²SCAN+rVV10": -0.6, "rev-vdW-DF2": -0.51, "optB88-vdW": -0.75}, {"member": "AlMe₃ [trimethylaluminium]", "r²SCAN+rVV10": -0.57, "rev-vdW-DF2": -0.48, "optB88-vdW": -0.66}, {"member": "Hf(NEtMe)₄ [tetrakis(ethylmethylamido)hafnium]", "r²SCAN+rVV10": -0.73, "rev-vdW-DF2": -0.66, "optB88-vdW": -1.0}, {"member": "Hf(NMe₂)₄ [tetrakis(dimethylamido)hafnium]", "r²SCAN+rVV10": -0.59, "rev-vdW-DF2": -0.54, "optB88-vdW": -0.82}, {"member": "HfCl₄ [hafnium tetrachloride]", "r²SCAN+rVV10": -0.38, "rev-vdW-DF2": -0.32, "optB88-vdW": -0.5}, {"member": "HfI₄ [hafnium tetraiodide]", "r²SCAN+rVV10": -0.43, "rev-vdW-DF2": -0.4, "optB88-vdW": -0.61}, {"member": "MoCl₅ [molybdenum pentachloride]", "note": "It's held by a transfer of charge, with no bond, and so this depends on its coverage.", "r²SCAN+rVV10": -1.07, "rev-vdW-DF2": -0.89, "optB88-vdW": -1.09}, {"member": "MoO₂Cl₂ [dichlorodioxomolybdenum]", "note": "It binds more strongly beyond a barrier to its entry.", "r²SCAN+rVV10": -0.39, "rev-vdW-DF2": -0.32, "optB88-vdW": -0.45}, {"member": "Ru(EtCp)(NC₄H₄) [(ethylcyclopentadienyl)(pyrrolyl)ruthenium]", "r²SCAN+rVV10": -0.6, "rev-vdW-DF2": -0.53, "optB88-vdW": -0.77}, {"member": "Ru(dmbd)(CO)₃ [tricarbonyl(2,3-dimethylbutadiene)ruthenium]", "r²SCAN+rVV10": -0.51, "rev-vdW-DF2": -0.44, "optB88-vdW": -0.67}, {"member": "RuO₄ [ruthenium tetroxide]", "note": "It binds more strongly beyond a barrier to its entry. It's held by a transfer of charge, with no bond, and so this depends on its coverage.", "r²SCAN+rVV10": -0.69, "rev-vdW-DF2": -0.53, "optB88-vdW": -0.7}, {"member": "SiH₂I₂ [diiodosilane]", "r²SCAN+rVV10": -0.37, "rev-vdW-DF2": -0.36, "optB88-vdW": -0.52}, {"member": "TiI₄ [titanium tetraiodide]", "r²SCAN+rVV10": -0.47, "rev-vdW-DF2": -0.44, "optB88-vdW": -0.64}, {"member": "Zr(NMe₂)₄ [tetrakis(dimethylamido)zirconium]", "r²SCAN+rVV10": -0.6, "rev-vdW-DF2": -0.53, "optB88-vdW": -0.82}]}, {"quantity": "the energy of the fastest reaction's top on the layer with one molecule missing, from the reactants, in eV"}]}